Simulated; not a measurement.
{"material": "F-43m GaN(100) on Cmce Ba₅Sb₄(001)", "family": "junctions of semiconductors and insulators", "design": {"substrate": "Ba5Sb4", "film": "GaN F-43m", "fit": 1}, "method": "One abrupt interface between two stoichiometric slabs in vacuum, at 0 K, with the film strained to the substrate. Indices are on the axes of each space group's standard setting. Each crystal was relaxed beforehand in r²SCAN+rVV10 in VASP. The learned potential PET-MAD ranked its faces and endings, and with D3 chose the arrangement, and but for magnetic metals and some other magnets set the film's thinning and inner displacements and each slab's far face, which DFT holds as they are. r²SCAN+rVV10 in our DFT code (PAW, 480 eV, dipole correction) relaxed up to 6 Å on each side of the interface, and the same atoms of each slab alone, for up to three pairs of endings. The values are those of the pair with the highest work of separation less the cost of its two cuts, which is the potential's less what the bare slabs gain in DFT. Band edges are those of the unstrained bulk crystals in HSE06, plus any spin–orbit shift from r²SCAN in VASP, lined up by the atoms' potentials in each slab's middle, and followed to the interface along any field there.", "check_against_measurements": {"summary": "The valence offsets were compared with published measurements on 103 pairs, whatever face was measured, and the conduction offsets on 40, many of them derived from measured gaps. They were 0.91 and 0.93 eV off (root mean square). Half of the valence offsets were within 0.38 eV, but 19 missed by over 1 eV, and the worst by 3.9 eV. Sorted afterwards, those with a face that is said to be made neutral by a partly filled plane, or with a warning of a field, did no better than predicting no change, and those with a gap of over 6 eV were about 1.2 eV off. The work and the dipole are unchecked. About a fifth of the library was added after this comparison: most of its magnets, ordered alloys and semimetals, every crystal of over 24 atoms, and those with Pr, Nd or a noble gas.", "properties": {"valence offset": {"bar": "missed, with a mean error in a change of 0.92 eV, against a bar of 0.35 and 1.76 for predicting no change", "least_change_taken_as_resolved": "0.95 eV"}, "conduction offset": {"bar": "missed, with a mean error in a change of 0.70 eV, against a bar of 0.35 and 1.42 for predicting no change", "least_change_taken_as_resolved": "0.95 eV"}}}, "known_limit": "Our DFT code often warns that a k-mesh, which is shifted off Γ, lacks the crystal's symmetry. For 107 bulk crystals with that warning, the HSE06 gaps were within 0.1 eV of VASP's. Its effect on the slabs is untested.", "warnings": ["Nothing tests how far the two crystals would react in time, or whether this interface could be grown. Other faces, endings or oxygen contents can give very different values."], "caution": "Some of these results are doubtful; see the notes after them.", "substrate": {"formula": "Ba5Sb4", "space_group": "Cmce", "lattice_lengths_A": [17.812, 9.064, 9.107], "face": "(001)", "cells_in_the_ending": 1, "outer_planes_before_relaxing": "Ba₂, Sb at 0.5 Å, BaSb₂ at 1.5 Å, Sb at 2.5 Å", "on_the_relaxed_bare_face": "each element's outermost atom lies at a depth of 0.0 Å for Ba and 0.5 Å for Sb", "hse06_gap_eV": 0.71, "r2scan_rvv10_gap_without_spin_orbit_coupling_eV": 0.46, "spin_orbit_coupling_included": true, "bare_ionisation_energy_eV": 2.47, "bare_electron_affinity_eV": 1.76}, "film": {"formula": "GaN", "space_group": "F-43m", "lattice_lengths_A": [4.497, 4.497, 4.497], "face": "(100)", "cells_in_the_ending": 2, "outer_planes_before_relaxing": "Ga, N₂ at 1.1 Å, Ga₂ at 2.2 Å", "on_the_relaxed_bare_face": "each element's outermost atom lies at a depth of 0.0 Å for Ga and 0.6 Å for N", "note": "The lattice lengths are the unstrained crystal's, and the bare levels the strained film's.", "hse06_gap_eV": 3.0, "r2scan_rvv10_gap_without_spin_orbit_coupling_eV": 2.14, "spin_orbit_coupling_included": true, "bare_ionisation_energy_eV": 5.44, "bare_electron_affinity_eV": 2.44}, "fit": "8 cells of GaN(100) on 1 of Ba₅Sb₄(001), with [001] along [010], in 80.7 Å² and 189 atoms; the film is strained by +0.8% and −1.0% in the plane and +0.1% along its normal", "values": {"valence_offset_eV": -1.23, "conduction_offset_eV": 1.06, "work_of_separation_J_per_m2": 1.97, "shortest_distance_across_A": 2.46, "interface_dipole_eV": 1.74, "alignment": "straddling (type I), with the lower conduction edge in Ba₅Sb₄ and the higher valence edge in Ba₅Sb₄"}, "standard_errors": {}, "definitions": {"valence_offset_eV": "The film's valence edge less the substrate's.", "conduction_offset_eV": "The film's conduction edge less the substrate's.", "work_of_separation_J_per_m2": "The energy to part the interface into two relaxed slabs, with the film still strained.", "shortest_distance_across_A": "The shortest distance between an atom of the substrate and one of the film.", "interface_dipole_eV": "How far joining raises the film's levels against the substrate's, from where a common vacuum level puts them."}, "search": ["the learned potential PET-MAD, with D3's dispersion, relaxed 32 placings of 2 pairs of endings, and has a work of separation of 1.94 J/m² for this one", "Ba₅Sb₄ ends, before relaxing and in one cell of its face, in Ba₂, Sb at 0.5 Å, BaSb₂ at 1.5 Å, Sb at 2.5 Å", "GaN(100) is made neutral by a partly filled outer plane, and ends, before relaxing and in 2 cells of its face, in Ga, N₂ at 1.1 Å, Ga₂ at 2.2 Å"], "other_endings": ["in the same DFT with GaN ending in N, Ga₂ at 1.1 Å, N₂ at 2.2 Å, which ranks 0.59 J/m² behind: valence offset −1.91 eV, conduction offset +0.38 eV, dipole +4.85 eV and work of separation 1.74 J/m², with a bare ionisation energy of 9.23 eV for GaN and N–Sb nearest across (its joined cell's furthest atom, of Ba, moved 1.20 Å; less sure, for a field in a slab, next to no gap in the joined cell, states deep in a bare slab's gap and a rearranged joined cell)"], "bonding": "shortest distance across 2.46 Å (N–Ba, the film's atom first); contacts within 1.17 times their covalent radii and 0.7 Å of both atoms' shortest: N–Ba 11.1 per nm² at 2.46–3.28 Å, Ga–Sb 5.0 per nm² at 2.53–2.80 Å, Ga–Ba 2.5 per nm² at 3.10–3.27 Å", "structure": {"cell_A": [[9.064, 0.0, 0.0], [-4.532, 8.906, 0.0], [0.0, 0.0, 56.0]], "symbols": "Ba Ba Sb Ba Sb Sb Sb Ba Ba Ba Ba Sb Ba Sb Sb Sb Ba Ba Ba Ba Sb Ba Sb Sb Sb Ba Ba Ba Ba Sb Ba Sb Sb Sb Ba Ba Ba Ba Sb Ba Sb Sb Sb Ba Ba Ga N N Ga Ga N N Ga Ga N N Ga Ga N N Ga Ga N N Ga Ga N N Ga Ga N N Ga Ga N N Ga Ga N N Ga Ga N N Ga Ga N N Ga Ga N N Ga Ga N N Ga Ga N N Ga Ga N N Ga Ga N N Ga Ga N N Ga Ga N N Ga Ga N N Ga Ga N N Ga Ga N N Ga Ga N N Ga Ga N N Ga Ga N N Ga Ga N N Ga Ga N N Ga Ga N N Ga Ga N N Ga Ga N N Ga Ga N N Ga Ga N N Ga Ga N N Ga Ga N N Ga Ga N N Ga Ga N N Ga Ga N N Ga", "substrate_atoms": 45, "positions_from_the_learned_potential_A": [[1.31, 6.17, 7.25], [5.84, 2.75, 7.25], [3.6, 0.01, 7.64], [0.12, 0.01, 8.49], [-0.19, 3.47, 8.51], [4.34, 5.45, 8.5], [5.65, 0.0, 9.66], [2.87, 2.6, 10.09], [-1.65, 6.31, 10.09], [7.5, 2.56, 11.61], [2.97, 6.34, 11.61], [1.02, 0.0, 12.05], [4.53, 0.0, 13.08], [-0.0, 5.37, 13.08], [4.53, 3.54, 13.08], [8.04, 0.0, 14.11], [-2.99, 6.3, 14.59], [1.54, 2.6, 14.59], [1.54, 6.3, 16.12], [6.07, 2.6, 16.12], [3.51, 0.0, 16.6], [0.0, 0.0, 17.63], [0.0, 3.54, 17.63], [4.53, 5.37, 17.63], [5.56, 0.0, 18.66], [2.99, 2.6, 19.14], [-1.54, 6.3, 19.14], [7.52, 2.6, 20.68], [2.99, 6.3, 20.68], [1.02, 0.0, 21.16], [4.53, 0.0, 22.19], [-0.0, 5.37, 22.19], [4.53, 3.54, 22.19], [8.04, 0.0, 23.22], [-2.94, 6.48, 23.73], [1.59, 2.44, 23.69], [1.83, 6.16, 25.01], [6.34, 2.75, 24.97], [3.44, 0.06, 25.55], [0.25, 0.01, 28.16], [0.04, 3.49, 27.05], [4.74, 5.32, 26.69], [1.46, 8.89, 26.83], [3.27, 2.39, 28.32], [-1.22, 6.73, 28.27], [2.65, 0.71, 48.75], [3.83, 8.45, 48.18], [1.46, 1.88, 48.19], [-1.88, 7.39, 47.05], [0.39, 0.71, 47.06], [-0.75, 1.83, 45.93], [-3.02, 8.5, 45.93], [7.18, 0.71, 44.81], [0.38, 2.94, 44.8], [3.78, 8.5, 43.69], [1.51, 1.83, 43.69], [7.18, 2.94, 42.56], [0.38, 0.71, 42.56], [-0.75, 1.83, 41.43], [-3.02, 8.5, 41.43], [2.64, 0.71, 40.31], [4.91, 7.39, 40.31], [3.78, 8.5, 39.18], [1.51, 1.83, 39.18], [-1.89, 7.39, 38.06], [0.38, 0.71, 38.06], [-0.75, 1.83, 36.93], [-3.02, 8.5, 36.93], [7.18, 0.71, 35.8], [0.38, 2.94, 35.8], [3.78, 8.51, 34.69], [1.52, 1.82, 34.69], [-1.9, 7.41, 33.54], [0.41, 0.69, 33.58], [-0.75, 1.83, 32.5], [-3.01, 8.53, 32.38], [2.67, 0.73, 31.19], [4.82, 7.47, 31.26], [3.58, 8.5, 30.17], [1.5, 1.82, 30.07], [7.35, 2.9, 29.11], [7.18, 0.71, 48.75], [-0.7, 8.45, 48.18], [5.99, 1.88, 48.19], [2.65, 7.39, 47.05], [4.92, 0.71, 47.06], [3.78, 1.83, 45.93], [1.51, 8.5, 45.93], [2.65, 0.71, 44.81], [4.91, 2.94, 44.8], [-0.75, 8.5, 43.69], [6.04, 1.83, 43.69], [2.64, 2.94, 42.56], [4.91, 0.71, 42.56], [3.78, 1.83, 41.43], [1.51, 8.5, 41.43], [7.18, 0.71, 40.31], [0.38, 7.39, 40.31], [-0.75, 8.5, 39.18], [6.04, 1.83, 39.18], [2.64, 7.39, 38.06], [4.91, 0.71, 38.06], [3.78, 1.83, 36.93], [1.51, 8.5, 36.93], [2.64, 0.71, 35.8], [4.91, 2.94, 35.8], [-0.76, 8.51, 34.68], [6.04, 1.82, 34.68], [2.64, 7.39, 33.58], [4.89, 0.71, 33.55], [3.79, 1.82, 32.41], [1.49, 8.49, 32.45], [7.25, 0.68, 31.41], [0.39, 7.3, 31.31], [-0.58, 8.54, 30.12], [6.1, 1.9, 30.1], [5.57, 0.22, 29.35], [2.65, 5.17, 48.75], [-0.7, 3.99, 48.18], [1.46, 6.34, 48.19], [2.65, 2.94, 47.05], [0.39, 5.17, 47.06], [-0.75, 6.28, 45.93], [1.51, 4.05, 45.93], [-1.89, 5.17, 44.81], [0.38, 7.39, 44.8], [-0.75, 4.05, 43.69], [1.51, 6.28, 43.69], [-1.89, 7.39, 42.56], [0.38, 5.16, 42.56], [-0.75, 6.28, 41.43], [1.51, 4.05, 41.43], [2.64, 5.16, 40.31], [0.38, 2.94, 40.31], [-0.75, 4.05, 39.18], [1.51, 6.28, 39.18], [2.64, 2.94, 38.06], [0.38, 5.16, 38.06], [-0.75, 6.28, 36.93], [1.51, 4.05, 36.93], [-1.89, 5.16, 35.8], [0.38, 7.39, 35.8], [-0.75, 4.05, 34.69], [1.5, 6.27, 34.69], [2.66, 2.93, 33.56], [0.38, 5.14, 33.56], [-0.77, 6.27, 32.46], [1.52, 4.03, 32.45], [2.66, 5.19, 31.33], [0.46, 2.78, 31.35], [-0.81, 4.05, 30.26], [1.43, 6.12, 30.15], [0.79, 4.6, 29.36], [-1.88, 5.17, 48.75], [3.83, 3.99, 48.18], [-3.07, 6.34, 48.19], [7.18, 2.94, 47.05], [4.92, 5.17, 47.06], [3.78, 6.28, 45.93], [6.04, 4.05, 45.93], [2.65, 5.17, 44.81], [4.91, 7.39, 44.8], [3.78, 4.05, 43.69], [-3.02, 6.28, 43.69], [2.64, 7.39, 42.56], [4.91, 5.16, 42.56], [3.78, 6.28, 41.43], [6.04, 4.05, 41.43], [-1.89, 5.16, 40.31], [4.91, 2.94, 40.31], [3.78, 4.05, 39.18], [-3.02, 6.28, 39.18], [7.18, 2.94, 38.06], [4.91, 5.16, 38.06], [3.78, 6.28, 36.93], [6.04, 4.05, 36.93], [2.64, 5.16, 35.8], [4.91, 7.39, 35.8], [3.78, 4.05, 34.68], [-3.02, 6.29, 34.68], [7.17, 2.95, 33.58], [4.9, 5.18, 33.57], [3.77, 6.3, 32.46], [6.04, 4.06, 32.45], [-1.94, 5.23, 31.35], [4.9, 2.97, 31.33], [3.81, 4.1, 30.22], [-3.03, 6.37, 30.17], [4.83, 5.3, 29.24]], "relaxed_positions_A": [[1.31, 6.17, 7.25], [5.84, 2.75, 7.25], [3.6, 0.01, 7.64], [0.12, 0.01, 8.49], [-0.19, 3.47, 8.51], [4.34, 5.45, 8.5], [5.65, 0.0, 9.66], [2.87, 2.6, 10.09], [-1.65, 6.31, 10.09], [7.5, 2.56, 11.61], [2.97, 6.34, 11.61], [1.02, 0.0, 12.05], [4.53, 0.0, 13.08], [0.0, 5.37, 13.08], [4.53, 3.54, 13.08], [8.04, 0.0, 14.11], [-2.99, 6.3, 14.59], [1.54, 2.6, 14.59], [1.54, 6.3, 16.12], [6.07, 2.6, 16.12], [3.51, 0.0, 16.6], [0.0, 0.0, 17.63], [0.0, 3.54, 17.63], [4.53, 5.37, 17.63], [5.56, 0.0, 18.66], [2.99, 2.6, 19.14], [-1.54, 6.3, 19.14], [7.52, 2.6, 20.68], [2.99, 6.3, 20.68], [1.02, 0.0, 21.16], [4.53, 0.0, 22.19], [0.0, 5.37, 22.19], [4.53, 3.54, 22.19], [8.04, 0.0, 23.22], [-2.95, 6.48, 23.71], [1.59, 2.44, 23.72], [1.82, 6.09, 25.05], [6.38, 2.76, 25.01], [3.48, 0.04, 25.55], [0.3, 0.02, 28.17], [0.11, 3.46, 27.06], [4.77, 5.29, 26.69], [1.51, 8.86, 26.77], [3.44, 2.25, 28.41], [-1.2, 6.74, 28.29], [2.63, 0.73, 48.76], [3.81, 8.46, 48.19], [1.44, 1.9, 48.2], [-1.91, 7.41, 47.06], [0.36, 0.73, 47.07], [-0.77, 1.84, 45.93], [-3.05, 8.52, 45.93], [7.15, 0.73, 44.81], [0.35, 2.96, 44.81], [3.75, 8.52, 43.69], [1.49, 1.84, 43.69], [7.15, 2.96, 42.57], [0.35, 0.73, 42.57], [-0.78, 1.84, 41.44], [-3.05, 8.52, 41.44], [2.62, 0.73, 40.31], [4.88, 7.41, 40.31], [3.75, 8.52, 39.19], [1.49, 1.84, 39.19], [-1.91, 7.41, 38.06], [0.35, 0.73, 38.06], [-0.78, 1.84, 36.94], [-3.05, 8.52, 36.94], [7.15, 0.73, 35.81], [0.35, 2.96, 35.81], [3.76, 8.52, 34.69], [1.5, 1.84, 34.69], [-1.94, 7.42, 33.54], [0.4, 0.71, 33.58], [-0.75, 1.86, 32.52], [-3.05, 8.53, 32.37], [2.68, 0.7, 31.18], [4.74, 7.5, 31.24], [3.38, 8.57, 30.13], [1.49, 1.77, 30.08], [7.38, 2.86, 29.14], [7.16, 0.73, 48.76], [-0.72, 8.46, 48.19], [5.97, 1.9, 48.2], [2.62, 7.41, 47.06], [4.89, 0.73, 47.07], [3.76, 1.84, 45.93], [1.48, 8.52, 45.93], [2.62, 0.73, 44.81], [4.89, 2.96, 44.81], [-0.78, 8.52, 43.69], [6.02, 1.84, 43.69], [2.62, 2.96, 42.57], [4.88, 0.73, 42.57], [3.75, 1.84, 41.44], [1.49, 8.52, 41.44], [7.15, 0.73, 40.31], [0.35, 7.41, 40.31], [-0.78, 8.52, 39.19], [6.02, 1.84, 39.19], [2.62, 7.41, 38.06], [4.88, 0.73, 38.06], [3.75, 1.84, 36.94], [1.49, 8.52, 36.94], [2.62, 0.73, 35.81], [4.88, 2.96, 35.81], [-0.8, 8.52, 34.69], [6.01, 1.84, 34.69], [2.61, 7.41, 33.59], [4.86, 0.72, 33.57], [3.77, 1.83, 32.41], [1.46, 8.51, 32.48], [7.2, 0.77, 31.47], [0.36, 7.32, 31.33], [-0.5, 8.56, 30.08], [6.08, 1.89, 30.1], [5.87, 0.01, 29.4], [2.63, 5.18, 48.76], [-0.72, 4.01, 48.19], [1.44, 6.35, 48.2], [2.62, 2.96, 47.06], [0.36, 5.18, 47.07], [-0.77, 6.3, 45.93], [1.48, 4.07, 45.93], [-1.91, 5.18, 44.81], [0.35, 7.41, 44.81], [-0.78, 4.07, 43.69], [1.49, 6.3, 43.69], [-1.91, 7.41, 42.57], [0.35, 5.18, 42.57], [-0.78, 6.3, 41.44], [1.49, 4.07, 41.44], [2.62, 5.18, 40.31], [0.35, 2.96, 40.31], [-0.78, 4.07, 39.19], [1.49, 6.3, 39.19], [2.62, 2.96, 38.06], [0.35, 5.18, 38.06], [-0.78, 6.3, 36.94], [1.49, 4.07, 36.94], [-1.91, 5.18, 35.81], [0.35, 7.41, 35.81], [-0.78, 4.08, 34.7], [1.48, 6.29, 34.69], [2.64, 2.94, 33.55], [0.36, 5.16, 33.56], [-0.8, 6.29, 32.46], [1.5, 4.04, 32.44], [2.64, 5.2, 31.33], [0.47, 2.79, 31.33], [-0.8, 4.07, 30.27], [1.43, 6.16, 30.14], [0.8, 4.63, 29.33], [-1.91, 5.18, 48.76], [3.81, 4.01, 48.19], [-3.1, 6.35, 48.2], [7.15, 2.96, 47.06], [4.89, 5.18, 47.07], [3.76, 6.3, 45.93], [6.02, 4.07, 45.93], [2.62, 5.18, 44.81], [4.89, 7.41, 44.81], [3.75, 4.07, 43.69], [-3.05, 6.3, 43.69], [2.62, 7.41, 42.57], [4.88, 5.18, 42.57], [3.75, 6.3, 41.44], [6.02, 4.07, 41.44], [-1.91, 5.18, 40.31], [4.88, 2.96, 40.31], [3.75, 4.07, 39.19], [-3.05, 6.3, 39.19], [7.15, 2.96, 38.06], [4.88, 5.18, 38.06], [3.75, 6.3, 36.94], [6.02, 4.07, 36.94], [2.62, 5.18, 35.81], [4.88, 7.41, 35.81], [3.76, 4.07, 34.68], [-3.05, 6.3, 34.68], [7.15, 2.98, 33.59], [4.87, 5.2, 33.56], [3.73, 6.33, 32.45], [6.02, 4.08, 32.45], [-1.97, 5.25, 31.33], [4.89, 2.97, 31.32], [3.78, 4.11, 30.22], [-3.09, 6.42, 30.16], [4.79, 5.31, 29.22]], "largest_force_eV_per_A": 0.036}, "notes_on_the_results": {"warnings": ["GaN's bare levels, and so the dipole, are those of its partly filled plane, and may be far from a real surface's. So may the line-up, where the crystals hardly bond.", "The joined cell has rearranged, moving an atom of Ba in Ba₅Sb₄ by 1.5 Å and an atom of Ga in GaN by 3.0 Å, and another search could end elsewhere."]}, "run_times": ["structure search with the learned potential PET-MAD and D3 (189 atoms): 502 s on 16 vCPUs (Intel Xeon).", "r²SCAN+rVV10 potentials and edges of a bulk crystal in our DFT code, 2 runs (2 to 18 atoms): 6 to 13 s each on 16 vCPUs (AMD EPYC).", "HSE06 band edges of a bulk crystal in our DFT code, 2 runs (2 to 18 atoms): 4 to 25 s each on 16 vCPUs (AMD EPYC).", "r²SCAN+rVV10 relaxation of a slab in our DFT code, 5 runs (45 to 189 atoms): 57 to 693 s each on 16 vCPUs (Intel Xeon).", "r²SCAN+rVV10 single point of a slab in our DFT code, 2 runs (189 atoms): 385 to 594 s each on 60 vCPUs (Intel Xeon).", "r²SCAN+rVV10 single point of a slab in our DFT code, 3 runs (45 to 144 atoms): 178 to 358 s each on 16 vCPUs (Intel Xeon)."]}